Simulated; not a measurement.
{"material": "F-43m ScNiBi(110) on P6₃/mmc BN(0001)", "family": "junctions of semiconductors and insulators", "design": {"substrate": "BN", "film": "ScNiBi", "fit": 1}, "method": "One abrupt interface between two stoichiometric slabs in vacuum, at 0 K, with the film strained to the substrate. Indices are on the axes of each space group's standard setting. Each crystal was relaxed beforehand in r²SCAN+rVV10 in VASP. The learned potential PET-MAD ranked its faces and endings, and with D3 chose the arrangement, and but for magnetic metals and some other magnets set the film's thinning and inner displacements and each slab's far face, which DFT holds as they are. r²SCAN+rVV10 in our DFT code (PAW, 480 eV, dipole correction) relaxed up to 6 Å on each side of the interface, and the same atoms of each slab alone, for up to three pairs of endings. The values are those of the pair with the highest work of separation less the cost of its two cuts, which is the potential's less what the bare slabs gain in DFT. Band edges are those of the unstrained bulk crystals in HSE06, plus any spin–orbit shift from r²SCAN in VASP, lined up by the atoms' potentials in each slab's middle, and followed to the interface along any field there.", "check_against_measurements": {"summary": "The valence offsets were compared with published measurements on 103 pairs, whatever face was measured, and the conduction offsets on 40, many of them derived from measured gaps. They were 0.91 and 0.93 eV off (root mean square). Half of the valence offsets were within 0.38 eV, but 19 missed by over 1 eV, and the worst by 3.9 eV. Sorted afterwards, those with a face that is said to be made neutral by a partly filled plane, or with a warning of a field, did no better than predicting no change, and those with a gap of over 6 eV were about 1.2 eV off. The work and the dipole are unchecked. About a fifth of the library was added after this comparison: most of its magnets, ordered alloys and semimetals, every crystal of over 24 atoms, and those with Pr, Nd or a noble gas.", "properties": {"valence offset": {"bar": "missed, with a mean error in a change of 0.92 eV, against a bar of 0.35 and 1.76 for predicting no change", "least_change_taken_as_resolved": "0.95 eV"}, "conduction offset": {"bar": "missed, with a mean error in a change of 0.70 eV, against a bar of 0.35 and 1.42 for predicting no change", "least_change_taken_as_resolved": "0.95 eV"}}}, "known_limit": "Our DFT code often warns that a k-mesh, which is shifted off Γ, lacks the crystal's symmetry. For 107 bulk crystals with that warning, the HSE06 gaps were within 0.1 eV of VASP's. Its effect on the slabs is untested.", "warnings": ["Spin–orbit coupling may close or invert ScNiBi's gap, which these edges don't allow for, so they may be out by a few tenths of an eV.", "Nothing tests how far the two crystals would react in time, or whether this interface could be grown. Other faces, endings or oxygen contents can give very different values."], "substrate": {"formula": "BN", "space_group": "P6_3/mmc", "lattice_lengths_A": [2.502, 2.502, 6.471], "face": "(0001)", "cells_in_the_ending": 1, "outer_planes_before_relaxing": "BN, BN at 3.2 Å", "on_the_relaxed_bare_face": "each element's outermost atom lies at a depth of 0.0 Å for B and 0.0 Å for N", "hse06_gap_eV": 5.52, "r2scan_rvv10_gap_without_spin_orbit_coupling_eV": 4.72, "spin_orbit_coupling_included": false, "bare_ionisation_energy_eV": 6.58, "bare_electron_affinity_eV": 1.06}, "film": {"formula": "ScNiBi", "space_group": "F-43m", "lattice_lengths_A": [6.195, 6.195, 6.195], "face": "(110)", "cells_in_the_ending": 1, "outer_planes_before_relaxing": "ScNiBi, ScNiBi at 2.2 Å", "on_the_relaxed_bare_face": "each element's outermost atom lies at a depth of 0.0 Å for Bi, 0.3 Å for Sc and 0.4 Å for Ni", "note": "The lattice lengths are the unstrained crystal's, and the bare levels the strained film's.", "hse06_gap_eV": 0.2, "r2scan_rvv10_gap_without_spin_orbit_coupling_eV": 0.26, "spin_orbit_coupling_included": true, "bare_ionisation_energy_eV": 3.82, "bare_electron_affinity_eV": 3.61}, "fit": "2 cells of ScNiBi(110) on 10 of BN(0001), with [1-10] along [1-100], in 54.2 Å² and 186 atoms; the film is strained by +1.0% and −1.1% in the plane and +0.2% along its normal", "values": {"valence_offset_eV": 3.35, "conduction_offset_eV": -1.96, "work_of_separation_J_per_m2": 0.34, "shortest_distance_across_A": 3.5, "interface_dipole_eV": 0.59, "alignment": "straddling (type I), with the lower conduction edge in ScNiBi and the higher valence edge in ScNiBi"}, "standard_errors": {}, "definitions": {"valence_offset_eV": "The film's valence edge less the substrate's.", "conduction_offset_eV": "The film's conduction edge less the substrate's.", "work_of_separation_J_per_m2": "The energy to part the interface into two relaxed slabs, with the film still strained.", "shortest_distance_across_A": "The shortest distance between an atom of the substrate and one of the film.", "interface_dipole_eV": "How far joining raises the film's levels against the substrate's, from where a common vacuum level puts them."}, "search": ["the learned potential PET-MAD, with D3's dispersion, relaxed 32 placings, and has a work of separation of 0.27 J/m² for this one", "BN ends, before relaxing and in one cell of its face, in BN, BN at 3.2 Å", "ScNiBi ends, before relaxing and in one cell of its face, in ScNiBi, ScNiBi at 2.2 Å"], "other_endings": [], "bonding": "shortest distance across 3.50 Å (Bi–B, the film's atom first); contacts within 1.17 times their covalent radii and 0.7 Å of both atoms' shortest: none", "structure": {"cell_A": [[0.0, 4.334, 0.0], [-12.511, 0.0, 0.0], [0.0, 0.0, 56.0]], "symbols": "B N B N B N B N B N B N B N B N B N B N B N B N B N B N B N B N B N B N B N B N B N B N B N B N B N B N B N B N B N B N B N B N B N B N B N B N B N B N B N B N B N B N B N B N B N B N B N B N B N B N B N B N B N B N B N B N B N B N B N B N Sc Ni Bi Sc Ni Bi Sc Ni Bi Sc Ni Bi Sc Ni Bi Sc Ni Bi Sc Ni Bi Sc Ni Bi Sc Ni Bi Sc Ni Bi Sc Ni Bi Sc Ni Bi Sc Ni Bi Sc Ni Bi Sc Ni Bi Sc Ni Bi Sc Ni Bi Sc Ni Bi Sc Ni Bi Sc Ni Bi Sc Ni Bi Sc Ni Bi", "substrate_atoms": 120, "positions_from_the_learned_potential_A": [[-9.99, 1.44, 6.89], [-8.74, 0.72, 6.89], [-8.77, 0.71, 10.22], [-10.02, 1.44, 10.22], [-10.01, 1.44, 13.59], [-8.76, 0.72, 13.59], [-8.76, 0.72, 16.82], [-10.01, 1.44, 16.82], [-9.99, 1.44, 20.17], [-8.74, 0.72, 20.16], [-8.74, 0.71, 23.44], [-9.99, 1.43, 23.45], [-11.24, 3.61, 6.89], [-9.99, 2.89, 6.89], [-10.02, 2.88, 10.22], [-11.27, 3.6, 10.22], [-11.26, 3.61, 13.59], [-10.01, 2.89, 13.59], [-10.01, 2.89, 16.82], [-11.26, 3.61, 16.82], [-11.24, 3.61, 20.18], [-9.99, 2.89, 20.17], [-9.99, 2.87, 23.46], [-11.24, 3.6, 23.48], [-7.49, 1.44, 6.89], [-6.24, 0.72, 6.89], [-6.27, 0.71, 10.22], [-7.52, 1.44, 10.22], [-7.51, 1.44, 13.59], [-6.26, 0.72, 13.59], [-6.26, 0.72, 16.82], [-7.51, 1.44, 16.82], [-7.49, 1.44, 20.16], [-6.24, 0.72, 20.16], [-6.23, 0.71, 23.43], [-7.48, 1.43, 23.43], [-8.74, 3.61, 6.89], [-7.49, 2.89, 6.89], [-7.52, 2.88, 10.22], [-8.77, 3.6, 10.22], [-8.76, 3.61, 13.59], [-7.51, 2.89, 13.59], [-7.51, 2.89, 16.82], [-8.76, 3.61, 16.82], [-8.74, 3.61, 20.16], [-7.49, 2.89, 20.17], [-7.48, 2.88, 23.42], [-8.74, 3.6, 23.44], [-4.99, 1.44, 6.89], [-3.74, 0.72, 6.89], [-3.76, 0.71, 10.22], [-5.01, 1.44, 10.22], [-5.0, 1.44, 13.59], [-3.75, 0.72, 13.59], [-3.75, 0.72, 16.82], [-5.0, 1.44, 16.82], [-4.98, 1.44, 20.17], [-3.73, 0.72, 20.17], [-3.73, 0.71, 23.5], [-4.98, 1.43, 23.43], [-6.24, 3.61, 6.89], [-4.99, 2.89, 6.89], [-5.01, 2.88, 10.22], [-6.27, 3.6, 10.22], [-6.26, 3.61, 13.59], [-5.0, 2.89, 13.59], [-5.0, 2.89, 16.82], [-6.26, 3.61, 16.82], [-6.24, 3.61, 20.16], [-4.98, 2.89, 20.16], [-4.98, 2.87, 23.44], [-6.23, 3.6, 23.43], [-2.49, 1.44, 6.89], [-1.23, 0.72, 6.89], [-1.26, 0.71, 10.22], [-2.51, 1.44, 10.22], [-2.5, 1.44, 13.59], [-1.25, 0.72, 13.59], [-1.25, 0.72, 16.82], [-2.5, 1.44, 16.82], [-2.48, 1.44, 20.18], [-1.23, 0.72, 20.19], [-1.23, 0.71, 23.65], [-2.48, 1.43, 23.6], [-3.74, 3.61, 6.89], [-2.49, 2.89, 6.89], [-2.51, 2.88, 10.22], [-3.76, 3.6, 10.22], [-3.75, 3.61, 13.59], [-2.5, 2.89, 13.59], [-2.5, 2.89, 16.82], [-3.75, 3.61, 16.82], [-3.73, 3.61, 20.17], [-2.48, 2.89, 20.18], [-2.49, 2.88, 23.61], [-3.73, 3.6, 23.46], [-12.49, 1.44, 6.89], [-11.24, 0.72, 6.89], [-11.27, 0.71, 10.22], [-0.01, 1.44, 10.22], [0.0, 1.44, 13.59], [-11.26, 0.72, 13.59], [-11.26, 0.72, 16.82], [0.0, 1.44, 16.82], [-12.49, 1.44, 20.18], [-11.24, 0.72, 20.18], [-11.24, 0.71, 23.51], [-12.49, 1.43, 23.59], [-1.23, 3.61, 6.89], [-12.49, 2.89, 6.89], [-0.01, 2.88, 10.22], [-1.26, 3.6, 10.22], [-1.25, 3.61, 13.59], [0.0, 2.89, 13.59], [0.0, 2.89, 16.82], [-1.25, 3.61, 16.82], [-1.23, 3.61, 20.18], [-12.49, 2.89, 20.18], [-12.48, 2.87, 23.6], [-1.23, 3.6, 23.73], [-1.16, 3.01, 48.81], [-12.12, 0.84, 48.72], [-10.59, 3.01, 49.11], [-10.65, 0.84, 46.78], [-9.09, 3.01, 46.74], [-1.28, 0.84, 46.7], [-1.26, 3.01, 44.53], [-12.2, 0.84, 44.53], [-10.64, 3.01, 44.55], [-10.64, 0.84, 42.36], [-9.08, 3.01, 42.36], [-1.25, 0.84, 42.36], [-1.26, 3.01, 40.17], [-12.21, 0.84, 40.17], [-10.64, 3.01, 40.17], [-10.64, 0.84, 37.97], [-9.08, 3.01, 37.97], [-1.25, 0.84, 37.97], [-1.26, 3.01, 35.78], [-12.21, 0.84, 35.78], [-10.64, 3.01, 35.78], [-10.64, 0.84, 33.58], [-9.08, 3.01, 33.58], [-1.25, 0.84, 33.58], [-1.25, 3.01, 31.4], [-12.21, 0.84, 31.41], [-10.64, 3.01, 31.39], [-10.65, 0.84, 29.15], [-9.08, 3.0, 29.21], [-1.28, 0.85, 29.23], [-1.18, 3.03, 27.07], [-12.14, 0.86, 27.19], [-10.59, 3.02, 26.88], [-7.41, 3.01, 48.81], [-5.87, 0.84, 48.72], [-4.34, 3.01, 49.11], [-4.39, 0.84, 46.78], [-2.84, 3.01, 46.74], [-7.53, 0.84, 46.7], [-7.52, 3.01, 44.53], [-5.95, 0.84, 44.53], [-4.38, 3.01, 44.55], [-4.39, 0.84, 42.36], [-2.82, 3.01, 42.36], [-7.51, 0.84, 42.36], [-7.51, 3.01, 40.17], [-5.95, 0.84, 40.17], [-4.38, 3.01, 40.17], [-4.39, 0.84, 37.97], [-2.82, 3.01, 37.97], [-7.51, 0.84, 37.97], [-7.51, 3.01, 35.78], [-5.95, 0.84, 35.78], [-4.38, 3.01, 35.78], [-4.39, 0.84, 33.58], [-2.82, 3.01, 33.58], [-7.51, 0.84, 33.58], [-7.51, 3.0, 31.42], [-5.95, 0.84, 31.42], [-4.38, 3.01, 31.39], [-4.38, 0.84, 29.17], [-2.82, 3.01, 29.2], [-7.54, 0.83, 29.25], [-7.43, 2.99, 27.12], [-5.88, 0.83, 27.23], [-4.33, 3.0, 26.89]], "relaxed_positions_A": [[-9.99, 1.44, 6.89], [-8.74, 0.72, 6.89], [-8.77, 0.71, 10.22], [-10.02, 1.44, 10.22], [-10.01, 1.44, 13.59], [-8.76, 0.72, 13.59], [-8.76, 0.72, 16.82], [-10.01, 1.44, 16.82], [-10.0, 1.44, 20.14], [-8.75, 0.72, 20.13], [-8.74, 0.7, 23.42], [-9.99, 1.42, 23.42], [-11.24, 3.61, 6.89], [-9.99, 2.89, 6.89], [-10.02, 2.88, 10.22], [-11.27, 3.6, 10.22], [-11.26, 3.61, 13.59], [-10.01, 2.89, 13.59], [-10.01, 2.89, 16.82], [-11.26, 3.61, 16.82], [-11.25, 3.61, 20.15], [-10.0, 2.88, 20.14], [-9.99, 2.87, 23.43], [-11.24, 3.59, 23.44], [-7.49, 1.44, 6.89], [-6.24, 0.72, 6.89], [-6.27, 0.71, 10.22], [-7.52, 1.44, 10.22], [-7.51, 1.44, 13.59], [-6.26, 0.72, 13.59], [-6.26, 0.72, 16.82], [-7.51, 1.44, 16.82], [-7.49, 1.44, 20.13], [-6.24, 0.72, 20.13], [-6.23, 0.7, 23.42], [-7.48, 1.43, 23.43], [-8.74, 3.61, 6.89], [-7.49, 2.89, 6.89], [-7.52, 2.88, 10.22], [-8.77, 3.6, 10.22], [-8.76, 3.61, 13.59], [-7.51, 2.89, 13.59], [-7.51, 2.89, 16.82], [-8.76, 3.61, 16.82], [-8.75, 3.61, 20.13], [-7.49, 2.88, 20.13], [-7.48, 2.87, 23.4], [-8.73, 3.59, 23.4], [-4.99, 1.44, 6.89], [-3.74, 0.72, 6.89], [-3.76, 0.71, 10.22], [-5.01, 1.44, 10.22], [-5.0, 1.44, 13.59], [-3.75, 0.72, 13.59], [-3.75, 0.72, 16.82], [-5.0, 1.44, 16.82], [-4.99, 1.44, 20.13], [-3.74, 0.72, 20.14], [-3.73, 0.7, 23.43], [-4.98, 1.42, 23.4], [-6.24, 3.61, 6.89], [-4.99, 2.89, 6.89], [-5.01, 2.88, 10.22], [-6.27, 3.6, 10.22], [-6.26, 3.61, 13.59], [-5.0, 2.89, 13.59], [-5.0, 2.89, 16.82], [-6.26, 3.61, 16.82], [-6.24, 3.61, 20.13], [-4.99, 2.88, 20.13], [-4.98, 2.87, 23.4], [-6.23, 3.59, 23.41], [-2.49, 1.44, 6.89], [-1.23, 0.72, 6.89], [-1.26, 0.71, 10.22], [-2.51, 1.44, 10.22], [-2.5, 1.44, 13.59], [-1.25, 0.72, 13.59], [-1.25, 0.72, 16.82], [-2.5, 1.44, 16.82], [-2.49, 1.44, 20.16], [-1.24, 0.72, 20.16], [-1.23, 0.7, 23.56], [-2.48, 1.42, 23.51], [-3.74, 3.61, 6.89], [-2.49, 2.89, 6.89], [-2.51, 2.88, 10.22], [-3.76, 3.6, 10.22], [-3.75, 3.61, 13.59], [-2.5, 2.89, 13.59], [-2.5, 2.89, 16.82], [-3.75, 3.61, 16.82], [-3.74, 3.61, 20.14], [-2.49, 2.88, 20.16], [-2.48, 2.87, 23.51], [-3.73, 3.59, 23.39], [-12.49, 1.44, 6.89], [-11.24, 0.72, 6.89], [-11.27, 0.71, 10.22], [-0.01, 1.44, 10.22], [0.0, 1.44, 13.59], [-11.26, 0.72, 13.59], [-11.26, 0.72, 16.82], [0.0, 1.44, 16.82], [-12.5, 1.44, 20.16], [-11.25, 0.72, 20.15], [-11.24, 0.7, 23.47], [-12.49, 1.42, 23.53], [-1.23, 3.61, 6.89], [-12.49, 2.89, 6.89], [-0.01, 2.88, 10.22], [-1.26, 3.6, 10.22], [-1.25, 3.61, 13.59], [0.0, 2.89, 13.59], [0.0, 2.89, 16.82], [-1.25, 3.61, 16.82], [-1.24, 3.61, 20.16], [-12.5, 2.88, 20.16], [-12.48, 2.87, 23.53], [-1.23, 3.59, 23.6], [-1.18, 3.02, 48.82], [-12.15, 0.86, 48.73], [-10.62, 3.02, 49.11], [-10.67, 0.85, 46.78], [-9.12, 3.02, 46.75], [-1.3, 0.85, 46.71], [-1.28, 3.02, 44.54], [-12.23, 0.85, 44.53], [-10.66, 3.02, 44.55], [-10.67, 0.85, 42.37], [-9.1, 3.02, 42.37], [-1.28, 0.85, 42.37], [-1.28, 3.02, 40.17], [-12.23, 0.85, 40.17], [-10.66, 3.02, 40.17], [-10.67, 0.85, 37.98], [-9.1, 3.02, 37.98], [-1.28, 0.85, 37.98], [-1.28, 3.02, 35.78], [-12.23, 0.85, 35.78], [-10.66, 3.02, 35.78], [-10.67, 0.85, 33.59], [-9.1, 3.02, 33.59], [-1.28, 0.85, 33.59], [-1.26, 3.02, 31.4], [-12.23, 0.85, 31.41], [-10.65, 3.02, 31.39], [-10.67, 0.85, 29.17], [-9.05, 3.02, 29.21], [-1.29, 0.86, 29.23], [-1.15, 3.03, 27.11], [-12.15, 0.87, 27.2], [-10.54, 3.03, 26.88], [-7.44, 3.02, 48.82], [-5.89, 0.86, 48.73], [-4.36, 3.02, 49.11], [-4.42, 0.85, 46.78], [-2.86, 3.02, 46.75], [-7.56, 0.85, 46.71], [-7.54, 3.02, 44.54], [-5.97, 0.85, 44.53], [-4.41, 3.02, 44.55], [-4.41, 0.85, 42.37], [-2.85, 3.02, 42.37], [-7.53, 0.85, 42.37], [-7.54, 3.02, 40.17], [-5.97, 0.85, 40.17], [-4.4, 3.02, 40.17], [-4.41, 0.85, 37.98], [-2.85, 3.02, 37.98], [-7.53, 0.85, 37.98], [-7.54, 3.02, 35.78], [-5.97, 0.85, 35.78], [-4.4, 3.02, 35.78], [-4.41, 0.85, 33.59], [-2.85, 3.02, 33.59], [-7.53, 0.85, 33.59], [-7.52, 3.02, 31.41], [-5.97, 0.85, 31.41], [-4.39, 3.02, 31.39], [-4.41, 0.85, 29.18], [-2.79, 3.02, 29.21], [-7.55, 0.85, 29.24], [-7.4, 3.02, 27.13], [-5.89, 0.85, 27.22], [-4.29, 3.02, 26.88]], "largest_force_eV_per_A": 0.054}, "run_times": ["structure search with the learned potential PET-MAD and D3 (186 atoms): 608 s on 16 vCPUs (AMD EPYC).", "r²SCAN+rVV10 potentials and edges of a bulk crystal in our DFT code, 2 runs (3 to 4 atoms): 3 to 10 s each on 16 vCPUs (AMD EPYC).", "HSE06 band edges of a bulk crystal in our DFT code, 2 runs (3 to 4 atoms): 4 to 7 s each on 16 vCPUs (AMD EPYC).", "r²SCAN+rVV10 relaxation of a slab in our DFT code, 3 runs (66 to 186 atoms): 57 to 365 s each on 16 vCPUs (AMD EPYC, Intel Xeon).", "r²SCAN+rVV10 single point of a slab in our DFT code, 3 runs (66 to 186 atoms): 32 to 171 s each on 16 vCPUs (AMD EPYC)."]}